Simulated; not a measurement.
{"material": "I4/mcm SrS₂(100) on Pnma Cd₂GeAs₄(100)", "family": "junctions of semiconductors and insulators", "design": {"substrate": "Cd2GeAs4", "film": "SrS2", "fit": 1}, "method": "One abrupt interface between two stoichiometric slabs in vacuum, at 0 K, with the film strained to the substrate. Indices are on the axes of each space group's standard setting. Each crystal was relaxed beforehand in r²SCAN+rVV10 in VASP. The learned potential PET-MAD ranked its faces and endings, and with D3 chose the arrangement, and but for magnetic metals and some other magnets set the film's thinning and inner displacements and each slab's far face, which DFT holds as they are. r²SCAN+rVV10 in our DFT code (PAW, 480 eV, dipole correction) relaxed up to 6 Å on each side of the interface, and the same atoms of each slab alone, for up to three pairs of endings. The values are those of the pair with the highest work of separation less the cost of its two cuts, which is the potential's less what the bare slabs gain in DFT. Band edges are those of the unstrained bulk crystals in HSE06, plus any spin–orbit shift, lined up by the atoms' potentials in each slab's middle, and followed to the interface along any field there. The spin–orbit shifts of Cd₂GeAs₄ and SrS₂ are from r²SCAN in VASP.", "check_against_measurements": {"summary": "The valence offsets were compared with published measurements on 103 pairs, whatever face was measured, and the conduction offsets on 40, many of them derived from measured gaps. They were 0.91 and 0.93 eV off (root mean square). Half of the valence offsets were within 0.38 eV, but 19 missed by over 1 eV, and the worst by 3.9 eV. Sorted afterwards, those with a face that is said to be made neutral by a partly filled plane, or with a warning of a field, did no better than predicting no change, and those with a gap of over 6 eV were about 1.2 eV off. The work and the dipole are unchecked. About a fifth of the library was added after this comparison: most of its magnets, ordered alloys and semimetals, every crystal of over 24 atoms, and those with Pr, Nd or a noble gas.", "properties": {"valence offset": {"bar": "missed, with a mean error in a change of 0.92 eV, against a bar of 0.35 and 1.76 for predicting no change", "least_change_taken_as_resolved": "0.95 eV"}, "conduction offset": {"bar": "missed, with a mean error in a change of 0.70 eV, against a bar of 0.35 and 1.42 for predicting no change", "least_change_taken_as_resolved": "0.95 eV"}}}, "known_limit": "Our DFT code often warns that a k-mesh, which is shifted off Γ, lacks the crystal's symmetry. For 107 bulk crystals with that warning, the HSE06 gaps were within 0.1 eV of VASP's. Its effect on the slabs is untested.", "warnings": ["Only those faces of Cd₂GeAs₄ that have small cells were tried, so it may have one of lower energy.", "Nothing tests how far the two crystals would react in time, or whether this interface could be grown. Other faces, endings or oxygen contents can give very different values."], "caution": "Some of these results are doubtful; see the notes after them.", "substrate": {"formula": "Cd2GeAs4", "space_group": "Pnma", "lattice_lengths_A": [7.23, 7.416, 12.73], "face": "(100)", "cells_in_the_ending": 1, "outer_planes_before_relaxing": "Cd₂GeAs₂, As₂ at 0.5 Å, GeAs₂ at 1.2 Å, Cd₂As₂ at 1.5 Å", "on_the_relaxed_bare_face": "each element's outermost atom lies at a depth of 0.0 Å for As, 0.3 Å for Ge and 1.0 Å for Cd", "hse06_gap_eV": 0.73, "r2scan_rvv10_gap_without_spin_orbit_coupling_eV": 0.57, "spin_orbit_coupling_included": true, "bare_ionisation_energy_eV": 5.1, "bare_electron_affinity_eV": 4.37}, "film": {"formula": "SrS2", "space_group": "I4/mcm", "lattice_lengths_A": [6.103, 6.103, 7.635], "face": "(100)", "cells_in_the_ending": 1, "outer_planes_before_relaxing": "S₂, Sr₂ at 0.7 Å, S₂ at 1.5 Å", "on_the_relaxed_bare_face": "each element's outermost atom lies at a depth of 0.0 Å for S and 0.9 Å for Sr", "note": "The lattice lengths are the unstrained crystal's, and the bare levels the strained film's.", "hse06_gap_eV": 2.35, "r2scan_rvv10_gap_without_spin_orbit_coupling_eV": 1.68, "spin_orbit_coupling_included": true, "bare_ionisation_energy_eV": 4.8, "bare_electron_affinity_eV": 2.44}, "fit": "2 cells of SrS₂(100) on 1 of Cd₂GeAs₄(100), with [001] along [010], in 94.4 Å² and 170 atoms; the film is strained by +4.3% and −2.9% in the plane and −1.5% along its normal", "values": {"valence_offset_eV": -0.36, "conduction_offset_eV": 1.26, "work_of_separation_J_per_m2": 0.86, "shortest_distance_across_A": 2.77, "interface_dipole_eV": -0.66, "alignment": "straddling (type I), with the lower conduction edge in Cd₂GeAs₄ and the higher valence edge in Cd₂GeAs₄"}, "standard_errors": {}, "definitions": {"valence_offset_eV": "The film's valence edge less the substrate's.", "conduction_offset_eV": "The film's conduction edge less the substrate's.", "work_of_separation_J_per_m2": "The energy to part the interface into two relaxed slabs, with the film still strained.", "shortest_distance_across_A": "The shortest distance between an atom of the substrate and one of the film.", "interface_dipole_eV": "How far joining raises the film's levels against the substrate's, from where a common vacuum level puts them."}, "search": ["the learned potential PET-MAD, with D3's dispersion, relaxed 32 placings, and has a work of separation of 0.84 J/m² for this one", "Cd₂GeAs₄ ends, before relaxing and in one cell of its face, in Cd₂GeAs₂, As₂ at 0.5 Å, GeAs₂ at 1.2 Å, Cd₂As₂ at 1.5 Å", "SrS₂ ends, before relaxing and in one cell of its face, in S₂, Sr₂ at 0.7 Å, S₂ at 1.5 Å"], "other_endings": [], "bonding": "shortest distance across 2.77 Å (S–Cd, the film's atom first); contacts within 1.17 times their covalent radii and 0.7 Å of both atoms' shortest: S–Cd 4.2 per nm² at 2.77–2.87 Å, Sr–As 4.2 per nm² at 3.20–3.36 Å, Sr–Ge 2.1 per nm² at 3.41 Å", "structure": {"cell_A": [[7.416, 0.0, 0.0], [0.0, 12.73, 0.0], [0.0, 0.0, 56.0]], "symbols": "As As Cd Cd Ge As As As As Ge Cd Cd As As As As Cd Cd Ge As As As As Ge Cd Cd As As As As Cd Cd Ge As As As As Ge Cd Cd As As As As Cd Cd Ge As As As As Ge Cd Cd As As As As Cd Cd Ge As As As As Ge Cd Cd As As As As Cd Cd Ge As As As As Ge Cd Cd As As As As Cd Cd Ge As As As As Ge Cd Cd As As S S Sr Sr S S S S Sr Sr S S S S Sr Sr S S S S Sr Sr S S S S Sr Sr S S S S Sr Sr S S S S Sr Sr S S S S Sr Sr S S S S Sr Sr S S S S Sr Sr S S S S Sr Sr S S S S Sr Sr S S", "substrate_atoms": 98, "positions_from_the_learned_potential_A": [[1.86, 5.37, 7.32], [1.85, 12.38, 7.03], [0.33, 1.64, 7.93], [3.38, 1.64, 7.93], [5.56, 5.44, 7.2], [3.79, 8.62, 7.64], [7.34, 8.62, 7.63], [3.71, 4.21, 8.4], [7.41, 4.22, 8.39], [1.86, 7.5, 8.6], [0.1, 11.1, 8.67], [3.6, 11.1, 8.67], [5.57, 0.37, 8.81], [5.56, 7.47, 8.82], [1.85, 0.99, 10.89], [1.86, 6.88, 10.99], [0.18, 4.73, 10.98], [3.53, 4.73, 10.98], [5.56, 1.03, 11.11], [3.79, 10.51, 11.34], [7.33, 10.51, 11.34], [3.61, 2.23, 12.0], [0.1, 2.23, 12.0], [1.85, 11.68, 12.25], [7.23, 8.02, 12.34], [3.9, 8.02, 12.34], [5.56, 5.85, 12.35], [5.56, 11.75, 12.51], [1.85, 5.38, 14.46], [1.85, 12.22, 14.62], [0.19, 1.66, 14.63], [3.52, 1.66, 14.63], [5.56, 5.31, 14.72], [3.81, 8.59, 14.97], [7.32, 8.59, 14.97], [3.61, 4.14, 15.62], [0.1, 4.14, 15.62], [1.85, 7.42, 15.87], [7.23, 11.07, 15.96], [3.9, 11.07, 15.96], [5.56, 0.51, 15.97], [5.56, 7.35, 16.12], [1.85, 0.98, 18.08], [1.85, 6.88, 18.23], [0.19, 4.71, 18.24], [3.52, 4.71, 18.24], [5.56, 1.05, 18.33], [3.81, 10.5, 18.58], [7.32, 10.5, 18.58], [3.61, 2.23, 19.23], [0.1, 2.23, 19.23], [1.85, 11.68, 19.48], [7.23, 8.02, 19.57], [3.9, 8.02, 19.57], [5.56, 5.85, 19.58], [5.56, 11.75, 19.74], [1.85, 5.38, 21.69], [1.85, 12.22, 21.85], [0.19, 1.66, 21.86], [3.52, 1.66, 21.86], [5.56, 5.31, 21.95], [3.81, 8.59, 22.2], [7.32, 8.59, 22.2], [3.61, 4.14, 22.85], [0.1, 4.14, 22.85], [1.85, 7.42, 23.1], [7.23, 11.07, 23.19], [3.9, 11.07, 23.19], [5.56, 0.51, 23.2], [5.56, 7.35, 23.35], [1.85, 0.98, 25.31], [1.85, 6.88, 25.46], [0.19, 4.71, 25.47], [3.52, 4.71, 25.47], [5.56, 1.05, 25.56], [3.81, 10.5, 25.81], [7.32, 10.5, 25.81], [3.62, 2.23, 26.46], [0.09, 2.23, 26.46], [1.85, 11.7, 26.72], [7.25, 8.02, 26.83], [3.87, 8.02, 26.83], [5.56, 5.86, 26.78], [5.56, 11.74, 26.95], [1.86, 5.19, 28.84], [1.86, 12.25, 29.05], [0.01, 1.53, 29.07], [3.71, 1.53, 29.07], [5.56, 5.06, 29.09], [3.71, 8.49, 29.44], [0.01, 8.49, 29.44], [3.6, 4.03, 30.1], [0.11, 4.04, 30.11], [1.86, 7.15, 30.41], [7.24, 10.94, 30.51], [3.9, 10.94, 30.52], [5.56, 0.37, 30.66], [5.56, 7.19, 30.37], [1.86, 8.25, 48.97], [5.57, 0.03, 48.97], [0.01, 10.51, 48.12], [3.71, 10.5, 48.12], [1.86, 0.27, 47.61], [5.57, 8.02, 47.61], [5.57, 11.22, 45.93], [1.86, 9.79, 45.93], [3.72, 7.33, 45.25], [0.01, 7.32, 45.26], [5.58, 9.7, 44.46], [1.86, 11.31, 44.46], [1.84, 8.09, 42.93], [5.59, 0.19, 42.93], [0.01, 10.51, 42.2], [3.71, 10.51, 42.23], [1.88, 0.19, 41.49], [5.55, 8.09, 41.5], [5.55, 11.28, 39.93], [1.88, 9.73, 39.93], [3.71, 7.32, 39.19], [0.01, 7.33, 39.22], [5.58, 9.74, 38.49], [1.85, 11.28, 38.49], [1.86, 8.11, 36.95], [5.58, 0.17, 36.97], [0.01, 10.49, 36.21], [3.7, 10.49, 36.22], [1.86, 0.18, 35.47], [5.57, 8.07, 35.47], [5.56, 11.3, 33.98], [1.86, 9.74, 33.83], [3.72, 7.28, 33.19], [7.41, 7.28, 33.19], [5.57, 9.77, 32.55], [1.86, 11.26, 32.36], [1.86, 1.88, 48.97], [5.57, 6.4, 48.97], [0.01, 4.14, 48.12], [3.71, 4.14, 48.12], [1.86, 6.63, 47.61], [5.57, 1.65, 47.61], [5.57, 4.85, 45.93], [1.86, 3.42, 45.93], [3.72, 0.96, 45.25], [0.01, 0.96, 45.26], [5.58, 3.34, 44.46], [1.86, 4.95, 44.46], [1.84, 1.73, 42.93], [5.59, 6.55, 42.93], [0.01, 4.14, 42.2], [3.71, 4.14, 42.23], [1.88, 6.56, 41.49], [5.55, 1.73, 41.5], [5.55, 4.91, 39.93], [1.88, 3.37, 39.93], [3.71, 0.96, 39.19], [0.01, 0.96, 39.22], [5.58, 3.37, 38.49], [1.85, 4.91, 38.49], [1.86, 1.7, 36.94], [5.58, 6.56, 36.94], [0.01, 4.14, 36.17], [3.71, 4.15, 36.18], [1.86, 6.61, 35.44], [5.57, 1.7, 35.5], [5.57, 4.93, 33.89], [1.86, 3.26, 33.91], [3.76, 1.0, 33.24], [7.37, 1.0, 33.24], [5.56, 3.29, 32.57], [1.86, 4.98, 32.71]], "relaxed_positions_A": [[1.86, 5.37, 7.32], [1.85, 12.38, 7.03], [0.33, 1.64, 7.93], [3.38, 1.64, 7.93], [5.56, 5.44, 7.2], [3.79, 8.62, 7.64], [7.34, 8.62, 7.63], [3.71, 4.21, 8.4], [7.41, 4.22, 8.39], [1.86, 7.5, 8.6], [0.1, 11.1, 8.67], [3.6, 11.1, 8.67], [5.57, 0.37, 8.81], [5.56, 7.47, 8.82], [1.85, 0.99, 10.89], [1.86, 6.88, 10.99], [0.18, 4.73, 10.98], [3.53, 4.73, 10.98], [5.56, 1.03, 11.11], [3.79, 10.51, 11.34], [7.33, 10.51, 11.34], [3.61, 2.23, 12.0], [0.1, 2.23, 12.0], [1.85, 11.68, 12.25], [7.23, 8.02, 12.34], [3.9, 8.02, 12.34], [5.56, 5.85, 12.35], [5.56, 11.75, 12.51], [1.85, 5.38, 14.46], [1.85, 12.22, 14.62], [0.19, 1.66, 14.63], [3.52, 1.66, 14.63], [5.56, 5.31, 14.72], [3.81, 8.59, 14.97], [7.32, 8.59, 14.97], [3.61, 4.14, 15.62], [0.1, 4.14, 15.62], [1.85, 7.42, 15.87], [7.23, 11.07, 15.96], [3.9, 11.07, 15.96], [5.56, 0.51, 15.97], [5.56, 7.35, 16.12], [1.85, 0.98, 18.08], [1.85, 6.88, 18.23], [0.19, 4.71, 18.24], [3.52, 4.71, 18.24], [5.56, 1.05, 18.33], [3.81, 10.5, 18.58], [7.32, 10.5, 18.58], [3.61, 2.23, 19.23], [0.1, 2.23, 19.23], [1.85, 11.68, 19.48], [7.23, 8.02, 19.57], [3.9, 8.02, 19.57], [5.56, 5.85, 19.58], [5.56, 11.75, 19.74], [1.85, 5.38, 21.69], [1.85, 12.22, 21.85], [0.19, 1.66, 21.86], [3.52, 1.66, 21.86], [5.56, 5.31, 21.95], [3.81, 8.59, 22.2], [7.32, 8.59, 22.2], [3.61, 4.14, 22.85], [0.1, 4.14, 22.85], [1.85, 7.42, 23.1], [7.23, 11.07, 23.19], [3.9, 11.07, 23.19], [5.56, 0.51, 23.2], [5.56, 7.35, 23.35], [1.85, 0.98, 25.31], [1.85, 6.88, 25.46], [0.19, 4.71, 25.47], [3.52, 4.71, 25.47], [5.56, 1.05, 25.56], [3.81, 10.5, 25.81], [7.32, 10.5, 25.81], [3.61, 2.23, 26.46], [0.1, 2.23, 26.46], [1.85, 11.68, 26.73], [7.21, 8.02, 26.79], [3.92, 8.02, 26.79], [5.56, 5.83, 26.8], [5.56, 11.73, 26.96], [1.86, 5.16, 28.8], [1.86, 12.23, 29.06], [-0.02, 1.48, 29.06], [3.73, 1.48, 29.06], [5.56, 5.11, 29.13], [3.72, 8.5, 29.42], [-0.01, 8.5, 29.41], [3.57, 4.02, 30.06], [0.15, 4.02, 30.06], [1.86, 7.17, 30.37], [7.21, 10.93, 30.54], [3.92, 10.93, 30.54], [5.56, 0.38, 30.7], [5.56, 7.23, 30.41], [1.86, 8.25, 48.97], [5.57, 0.03, 48.97], [0.01, 10.51, 48.12], [3.71, 10.5, 48.12], [1.86, 0.27, 47.61], [5.56, 8.02, 47.61], [5.57, 11.22, 45.93], [1.86, 9.79, 45.93], [3.71, 7.33, 45.25], [0.0, 7.33, 45.26], [5.57, 9.71, 44.46], [1.85, 11.31, 44.47], [1.84, 8.1, 42.94], [5.59, 0.19, 42.94], [0.0, 10.51, 42.2], [3.71, 10.51, 42.23], [1.87, 0.19, 41.5], [5.55, 8.1, 41.5], [5.55, 11.28, 39.93], [1.88, 9.74, 39.93], [3.71, 7.33, 39.2], [0.0, 7.33, 39.22], [5.58, 9.74, 38.49], [1.84, 11.28, 38.49], [1.85, 8.11, 36.95], [5.57, 0.18, 36.97], [0.01, 10.5, 36.21], [3.71, 10.5, 36.22], [1.86, 0.18, 35.48], [5.57, 8.07, 35.48], [5.56, 11.32, 34.0], [1.86, 9.74, 33.84], [3.73, 7.29, 33.22], [7.41, 7.29, 33.22], [5.57, 9.77, 32.58], [1.86, 11.25, 32.36], [1.86, 1.89, 48.97], [5.57, 6.4, 48.97], [0.01, 4.15, 48.12], [3.71, 4.14, 48.12], [1.86, 6.64, 47.61], [5.56, 1.66, 47.61], [5.57, 4.86, 45.93], [1.86, 3.43, 45.93], [3.71, 0.96, 45.25], [0.0, 0.96, 45.26], [5.57, 3.34, 44.46], [1.85, 4.95, 44.47], [1.84, 1.73, 42.94], [5.59, 6.55, 42.94], [0.0, 4.14, 42.2], [3.71, 4.15, 42.23], [1.87, 6.56, 41.5], [5.55, 1.73, 41.5], [5.55, 4.91, 39.93], [1.88, 3.37, 39.93], [3.71, 0.96, 39.2], [0.0, 0.96, 39.22], [5.58, 3.38, 38.49], [1.84, 4.91, 38.49], [1.85, 1.71, 36.94], [5.57, 6.56, 36.95], [0.01, 4.15, 36.17], [3.71, 4.15, 36.19], [1.86, 6.61, 35.45], [5.57, 1.71, 35.51], [5.56, 4.95, 33.92], [1.86, 3.28, 33.9], [3.76, 1.01, 33.26], [7.37, 1.01, 33.26], [5.56, 3.32, 32.58], [1.86, 5.0, 32.69]], "largest_force_eV_per_A": 0.018}, "notes_on_the_results": {"warnings": ["Alone, the slab of Cd₂GeAs₄ has states deep in its gap, as a face that isn't fully reconstructed does. Its bare levels, the dipole and the work may therefore be far from a real surface's, and so may the line-up where the crystals hardly bond.", "The joined cell has next to no gap in r²SCAN, so the offsets depend on how the states there are filled.", "The comparison with measurements had no search of the whole zone, and took every spin–orbit shift from r²SCAN, so it doesn't test how the edges of Cd₂GeAs₄ are found here."]}, "run_times": ["structure search with the learned potential PET-MAD and D3 (170 atoms): 348 s on 16 vCPUs (AMD EPYC).", "r²SCAN+rVV10 potentials and edges of a bulk crystal in our DFT code, 2 runs (6 to 28 atoms): 5 to 20 s each on 16 vCPUs (AMD EPYC).", "HSE06 band edges of a bulk crystal in our DFT code (28 atoms): 53 s on 60 vCPUs (AMD EPYC).", "HSE06 band edges of a bulk crystal in our DFT code (6 atoms): 10 s on 16 vCPUs (AMD EPYC).", "r²SCAN+rVV10 relaxation of a slab in our DFT code, 3 runs (72 to 170 atoms): 74 to 667 s each on 16 vCPUs (AMD EPYC, Intel Xeon).", "r²SCAN+rVV10 single point of a slab in our DFT code, 3 runs (72 to 170 atoms): 67 to 416 s each on 16 vCPUs (AMD EPYC, Intel Xeon).", "HSE06 band edges of Cd₂GeAs₄, at listed points and over the zone, in our DFT code (28 atoms): 30 s on 16 vCPUs (AMD EPYC).", "HSE06 band edges of SrS₂, at listed points and over the zone, in our DFT code (6 atoms): 15 s on 16 vCPUs (Intel Xeon)."]}